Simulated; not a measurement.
{"formula": "Tl3RhO3", "space_group": "P2_1/m", "property": "orbital make-up of the electronic states", "method": {"name": "r²SCAN+rVV10, with Löwdin's projections of the states", "program": "our DFT code", "known_error": "In our tests on 61 crystals, our DFT code and VASP agreed within 0.05 eV on a centre and 1 point on a share nine times in ten, but another choice of orbitals often changes a share by 10 to 60% of itself, and typically moves a centre by 0.1 eV, or by 0.3 for an early metal's d and 0.7 for a metal's p."}, "notes": ["Our DFT code projects the states on free atoms' orbitals, made orthogonal by Löwdin's method, and our own script averages over energy, so counts and shares are approximate.", "A shell's centre is the mean energy of the middle 80% of its filled states, over all its element's atoms, and its marks are the means around their 10% and 90% points. Its count includes its share of the bonds, so a formally empty shell has one too.", "What a shell has below the lowest energy that is counted, as in the 2s bands of N, O and F, is left out, so its count can be short.", "Energies are from the Fermi level, and states are counted down to −12 eV, or −17 for Tl 6s. A shell may have gaps between its marks, so its centre is a mean and needn't be a level. Weight in a distant band can pull a mark far out, and the centre too.", "Densities of states are of both spins, and are converged to about 5%, except beside narrow peaks and in dips. Those at the Fermi level are averaged over about 0.1 eV, so beside a steep edge they take in its tail.", "The rest of the states lies in shells that aren't named, such as most elements' outer s, or in no orbital, as between the atoms. Most metals' empty p shells aren't projected on, so their neighbours' counts and shares take in part of that weight.", "These states are calculated without spin–orbit coupling, which would split Tl 6p."], "caution": "The crystal's structure or ground state is in some doubt; see the notes after the results.", "structure": {"cell": {"a": 7.63, "b": 3.256, "c": 9.974, "beta": 91.23}, "sites": [["Tl", "2e", 0.1293, 0.25, 0.3684], ["Tl", "2e", 0.6458, 0.25, 0.8878], ["Tl", "2e", 0.6558, 0.25, 0.3475], ["Rh", "2e", 0.0925, 0.25, 0.8887], ["O", "2e", 0.096, 0.25, 0.6826], ["O", "2e", 0.0804, 0.25, 0.0971], ["O", "2e", 0.7411, 0.25, 0.1123]], "relaxed_in": "r²SCAN+rVV10", "starting_structure": "a guess, made by putting other elements into another crystal's structure, and relaxing or resizing it with learned potentials"}, "values": {"filled_shells": {"Tl 6s": {"electrons_per_atom": 1.5, "centre_eV": -5.06, "lower_mark_eV": -7.9, "upper_mark_eV": -2.0}, "Tl 6p": {"electrons_per_atom": 0.9, "centre_eV": -4.43, "lower_mark_eV": -7.9, "upper_mark_eV": -1.0}, "Rh 4d": {"electrons_per_atom": 7.3, "centre_eV": -2.47, "lower_mark_eV": -6.2, "upper_mark_eV": -0.5}, "O 2p": {"electrons_per_atom": 4.9, "centre_eV": -4.11, "lower_mark_eV": -6.8, "upper_mark_eV": -1.4}}, "states_at_the_fermi_level_per_eV_per_atom": 0.049, "mean_states_per_eV_per_atom_in_ranges_from_the_fermi_level": {"−1.5 to 0 eV": 0.57, "−0.3 to 0 eV": 0.31, "0 to 0.3 eV": 0.086, "0 to 1.5 eV": 0.2}, "shares_at_the_fermi_level_percent": {"Rh 4d": 37, "O 2p": 25, "Tl 6p": 25, "Tl 6s": 9, "the rest": 3}, "states_at_the_fermi_level_per_eV_per_atom_of_its_element": {"Tl 6s": 0.011, "Tl 6p": 0.029, "Rh 4d": 0.13, "O 2p": 0.029}}, "ground_state": {"method": "r²SCAN+rVV10", "program": "our DFT code", "energy_above_hull_meV_per_atom": 0, "magnetic_order": "none"}, "notes_on_the_results": {"notes": ["Within 1.5 eV of the Fermi level the density of states, per eV and atom and averaged over about 0.1 eV, is highest (1.00) at −0.85 eV. It stays above half of that from −1.38 to −0.68 eV. Within 1.5 eV of the Fermi level it is lowest (0.033) at +0.05 eV.", "The remaining notes are on the crystal's structure and ground state.", "The ground state's bands, in r²SCAN+rVV10, touch or overlap only slightly, and that functional can close a real gap.", "Spin–orbit coupling takes the ground state's density of states at the Fermi level from 0.05 to 0.08 per eV per atom."]}, "run_times": {"this_property": ["Our DFT code, r²SCAN+rVV10 single point with density of states (14 atoms, 220 k-points, 1,260-point k-mesh for the density of states): 66 s on 16 vCPUs (Intel Xeon)."]}}